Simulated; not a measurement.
{"property": "energy of slip along a plane", "host": "PtAl2", "host_structure": "fluorite-type", "slip": "slip by 1/2[1 -1 0] on (1 1 1), between its closer planes", "series": ["The slip by 1/2[1 -1 0] on (1 1 1), between its closer planes in fluorite-type crystals", "Slip in fluorite-type PtAl2"], "definition": "It's the generalised stacking-fault energy: the excess over the perfect crystal, for each unit of area, as the crystal above a plane slips on that below. Its highest value is the unstable fault energy, and isn't a dislocation's Peierls barrier. On the straight path the atoms and the cell relax only along the normal. Its second half mirrors its first. On the free path they also relax sideways, at right angles to the vector. No atom relaxes along the vector, and the plane keeps its smallest cell, so a lower route may exist. Where the plane has unlike gaps between its layers of atoms, the curve is for one of them, which the structure shows.", "method": "r²SCAN, with plane waves and PAW, in a leaning periodic cell of 18 atoms with no vacuum, and one slip plane in its 20 Å. The learned potential PET-MAD mapped 165 shifts, up to 1.5 Å to either side of the straight path. Its lowest route gave the free path's starts. The plane waves faded out smoothly about a cutoff of 570 eV, with Gaussian smearing of 0.2 eV, and energies are taken to zero width. It was relaxed on 14×14×3 (generalised) k-points, and its energy is on 20×20×4 (generalised). The DFT code's search for lower electronic states ran on each final structure, and included magnetic ones. PBEsol, RPBE and LDA repeated the highest points as single points on r²SCAN's structures, at 330, 330 and 330 eV. The structures were scaled by 0.999 for PBEsol, 1.013 for RPBE and 0.991 for LDA, which brings the pure host to that functional's own volume. There is no spin–orbit coupling, and no vibration or temperature. Neighbours are listed out to 3.12 Å, or to 1.22 times the nearest one's distance if that is more.", "known_errors": "The energy of slip hasn't been checked against measurements. Cells half as long again moved six curves' tops by 0.3% on average. A search on a wider grid, with about four times the points, found no lower unbroken path for any of 20 curves drawn at random.", "geometry_r2SCAN": {"vector_in_the_printed_cells_ang": [2.088, -3.616, 0.0], "its_length_ang": 4.176, "gap_between_the_atomic_planes_ang": 0.852}, "straight_path": {"highest_energy_mJ_per_m2": {"r2SCAN": 2265, "PBEsol": 2293, "RPBE": 1958, "LDA": 2365}, "agreement": "The methods agree on the sign. They span 407, or 18% of their mean size.", "its_share_of_the_vector": 0.5, "steepest_slope_r2SCAN_GPa": 22.97, "curve_r2SCAN": {"share_of_the_vector": [0.062, 0.125, 0.188, 0.25, 0.312, 0.375, 0.438, 0.5], "energy_mJ_per_m2": [208, 729, 1301, 1712, 1975, 2142, 2235, 2265], "restoring_stress_GPa": [15.2, 22.86, 19.29, 12.49, 8.0, 4.83, 2.25, 0.0], "expansion_along_the_normal_ang": [0.04, 0.18, 0.4, 0.64, 0.8, 0.92, 0.98, 1.0], "shortest_distance_across_the_plane_ang": ["Pt–Al 2.38", "Pt–Al 2.29", "Pt–Al 2.28", "Pt–Al 2.32", "Pt–Al 2.34", "Pt–Al 2.36", "Pt–Al 2.37", "Pt–Al 2.37"]}, "at_the_highest_point_r2SCAN": {"on_the_coarser_mesh_mJ_per_m2": 2256, "nearest_inequivalent_atoms": [{"element": "Al", "height_ang": -3.51, "neighbours_ang": "1 Pt at 2.492, 3 Pt at 2.535, 3 Al at 2.921, 3 Al at 3.022", "bader_charge_e": 2.04}, {"element": "Al", "height_ang": -1.69, "neighbours_ang": "3 Pt at 2.503, 1 Pt at 2.604, 1 Al at 2.968, 3 Al at 3.022", "bader_charge_e": 1.98}, {"element": "Pt", "height_ang": -1.02, "neighbours_ang": "1 Al at 2.370, 1 Al at 2.492, 3 Al at 2.503", "bader_charge_e": -2.88}, {"element": "Al", "height_ang": 1.02, "neighbours_ang": "1 Pt at 2.370, 1 Pt at 2.421, 1 Al at 2.968, 3 Al at 3.009", "bader_charge_e": 1.56}, {"element": "Al", "height_ang": 2.82, "neighbours_ang": "3 Pt at 2.490, 3 Al at 2.880, 3 Al at 3.009", "bader_charge_e": 1.83}, {"element": "Pt", "height_ang": 3.44, "neighbours_ang": "1 Al at 2.421, 3 Al at 2.490, 3 Al at 2.593, 1 Al at 2.599", "bader_charge_e": -4.57}], "cell_ang": [[4.176, 0.0, 0.0], [2.088, 3.616, 0.0], [-1.044, 1.808, 21.459]], "atoms_ang": ["Al 2.088 1.206 0.508", "Al 2.088 3.616 2.213", "Pt 2.088 1.206 3.066", "Al 4.176 2.411 3.927", "Al 2.088 1.206 5.617", "Pt 4.176 2.411 6.484", "Al 2.088 3.616 7.267", "Al 4.176 2.411 9.088", "Pt 2.088 3.616 9.759", "Al 1.044 3.014 11.800", "Al 3.132 1.808 13.600", "Pt 1.044 3.014 14.221", "Al 3.132 4.219 15.176", "Al 1.044 3.014 16.820", "Pt 3.132 4.219 17.713", "Al 3.132 1.808 18.549", "Al 3.132 4.219 20.266", "Pt 3.132 1.808 21.115"]}}, "free_path": "It leapt 2.9 Å sideways between two points, past a ridge that wasn't calculated, so it gives no barrier.", "perfect_crystal_r2SCAN": {"space_group": "Fm-3m (225)", "unstrained_cell_to_which_the_indices_refer": {"a_ang": 5.906, "b_ang": 5.906, "c_ang": 5.906, "alpha": 90.0, "beta": 90.0, "gamma": 90.0}, "bulk_modulus_at_fixed_shape_and_sites_GPa": 141, "atoms": [{"element": "Al", "neighbours_ang": "4 Pt at 2.557, 6 Al at 2.953", "bader_charge_e": 2.01}, {"element": "Pt", "neighbours_ang": "8 Al at 2.557", "bader_charge_e": -4.03}]}, "run_times": ["r²SCAN relaxation of the perfect crystal, in the DFT code (3 atoms): 20 s on 8 vCPUs (AMD EPYC).", "a search of paths of slip on the learned potential PET-MAD (12 atoms): 27 s on 16 vCPUs (Intel Xeon).", "r²SCAN single points of the perfect crystal, in the DFT code (18 atoms): 230 s on 8 vCPUs (AMD EPYC 9755).", "r²SCAN relaxations and single points along a slip, in the DFT code, in which at least one calculation stopped for want of memory, 2 runs (18 atoms): 8,737 to 20,849 s each on 16 vCPUs (AMD EPYC 9755, Intel Xeon 6975P-C).", "r²SCAN relaxations and single points along a slip, in the DFT code (18 atoms): 1,609 s on 16 vCPUs (Intel Xeon 6975P-C).", "PBEsol search for the perfect crystal's volume, in the DFT code (3 atoms): 5 s on 8 vCPUs (AMD EPYC).", "PBEsol single points on r²SCAN's structures, in the DFT code (18 atoms): 496 s on 16 vCPUs (AMD EPYC 9755).", "RPBE search for the perfect crystal's volume, in the DFT code (3 atoms): 7 s on 8 vCPUs (AMD EPYC).", "RPBE single points on r²SCAN's structures, in the DFT code (18 atoms): 417 s on 16 vCPUs (AMD EPYC 9755).", "LDA search for the perfect crystal's volume, in the DFT code (3 atoms): 5 s on 8 vCPUs (AMD EPYC).", "LDA single points on r²SCAN's structures, in the DFT code (18 atoms): 407 s on 16 vCPUs (AMD EPYC 9755)."]}